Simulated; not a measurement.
{"formula": "Ba2PtCmO6", "space_group": "Fm-3m", "property": "band gap", "method": {"name": "HSE06, without phonons or spin–orbit coupling", "program": "dft"}, "notes": ["HSE06 exaggerates a metal's splitting of the spins, and can make a half-metal of one that really has no such gap, or no moments.", "The calculation keeps the crystal's symmetry, so it could miss a gap that needs orbitals or charges to order, or atoms to pair.", "Spin–orbit coupling, which is left out, can open a gap in a partly filled 4d or 5d shell.", "The remaining notes are on the crystal's structure and ground state.", "Nearly all the compounds of Cm from which the hull is built are copies of like elements' compounds, so a missing competing phase is likelier than usual.", "Without a U, r²SCAN can turn an insulating oxide or halide with moments into a metal.", "r²SCAN can choose the wrong magnetic order in a metal."], "caution": "Some of these results are doubtful; see the notes after them.", "structure": {"cell": {"a": 8.442}, "sites": [["Ba", "8c", 0.25, 0.25, 0.25], ["Pt", "4a", 0, 0, 0], ["Cm", "4b", 0.5, 0.5, 0.5], ["O", "24e", 0.2365, 0, 0]], "relaxed_in": "r²SCAN", "starting_structure": "a guess, made by putting other elements into another crystal's structure, with its cell estimated from like compounds, by learned potentials and a fit to DFT's volumes"}, "values": {"band_gap_eV": 0.0, "gap_of_one_spin_eV": 4.15}, "ground_state": {"method": "r²SCAN", "program": "dft", "energy_above_hull_meV_per_atom": 0, "band_gap_eV": 0.0, "band_gap_with_spin_orbit_eV": 0.0, "magnetic_order": "ferromagnetic"}, "notes_on_the_results": {"notes": ["It is a half-metal in HSE06: the minority spin has a gap of 4.15 eV, with the Fermi level about 0.7 eV above the gap's lower edge.", "HSE06's state is the lower of two that were found with the d or f orbitals filled differently, by 15 meV per atom.", "In r²SCAN it is a half-metal too."], "on_the_method": {"known_error": "In our tests HSE06 and r²SCAN disagreed on which magnets are half-metals, as on Co₂MnSi and Co₂FeSi, and we have no test of one spin's gap against measurement."}}, "run_times": {"this_property": ["HSE06 single point with band energies, 6 runs (10 atoms, 5×5×5 k-mesh, spin-polarised): from 2.0 min (bands at 8 k-points) to 7.3 min (bands at 7 k-points) on 16 vCPUs, summing to 30 min.", "PBEsol+U single point, 3 runs (10 atoms, 16 k-points, spin-polarised): 5 to 11 s each on 4 vCPUs (Intel Xeon), summing to 25 s.", "PBEsol+U search for the lowest filling of the orbitals (10 atoms, 16 k-points, spin-polarised, light settings): 9 s on 4 vCPUs (Intel Xeon).", "Together these used 8.0 vCPU-hours."]}}